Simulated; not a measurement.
{"property": "how strain changes a point defect's energies", "host": "wurtzite ZnO", "formula": "ZnO", "defect": "Ag on a site of Zn paired with Al on a site of Zn", "symbol": "Ag_Zn–Al_Zn", "method": "Plane-wave PAW DFT, in a supercell of 300 sites with one k-point at Γ, Gaussian smearing of 0.01 eV and no symmetry, at 0 K and without vibrations, dispersion or spin–orbit coupling. Each charge starts from its own lowest site, structure and spin, which a search of many sites, rebonded shapes and random moves had found in r²SCAN and HSE06, without strain and with an older build. HSE06 relaxed the atoms to 0.005 eV/Å without strain, and to 0.01 at each strain of the series. DD-r²SCAN and r²SCAN each moved the atoms again, without strain. Each method has its own lattice and elastic constants, and its cutoff's middle is 510 eV in HSE06, 570 eV in DD-r²SCAN and 570 eV in r²SCAN. DD-r²SCAN is a dielectric-dependent global hybrid on r²SCAN, whose 23.1% of exact exchange is the inverse of r²SCAN's optical permittivity. Each relaxed cell was searched for lower electronic states, with an open shell's net spin held. A strained one starts from the unstrained structure and magnetic order, so another form may come lower under strain. Dipoles come from the stress less the perfect supercell's, averaged over the defect's own symmetry. Charged formation energies have Kumagai and Oba's correction, with r²SCAN's static permittivity and its slope in the strain. Their dipoles take the band edge's own slope, in place of the program's estimated offset.", "known_error": "Against measurements, and as a share of their mean size, HSE06 missed the volumes of 12 dopants in Si, Ge, GaAs and diamond by 20% on average, the pressure shifts of 16 levels in Si, Ge, GaAs and InP by 19%, and the traceless dipoles of 6 defects in Si and diamond by 26%, with every clear sign right. Most of those levels' shifts are largely the band's own. No other host was checked, and so no oxide or nitride.", "definitions": "Strain and stress are positive in tension. The conventional cell's a lies along x and its b in the plane of x and y, and tensors are listed as xx, yy, zz, yz, xz and xy. The elastic dipole is minus the formation energy's slope in the strain, with the atoms' chemical potentials fixed. The relaxation volume is that energy's slope in the pressure, where 1 Å³ is 6.24 meV/GPa. It's the crystal's change of volume at a fixed number of sites. An atom's listed neighbours are only its nearest, and may leave out bonds that are over about a tenth longer. A charged defect's values depend on where its electrons go, and have the Fermi level tied to the valence band's top unless they name the conduction band. Where a strain splits either edge, dipoles and slopes take its mean, while the series takes the highest valence state and the lowest conduction one. Under biaxial strain the crystal is a film on the named plane with a free face, and under uniaxial stress a bar along the named direction with free sides, both by linear elasticity. Slopes are for the printed orientation under each equivalent plane or direction. The series takes at each sign the one that lowers the energy most, as if the defect could turn. Each charge is oriented and turned by itself, so the difference of two charges' printed slopes needn't be a level's. The values hold only for the printed form and its copies under the host's symmetry. Any form on an unlike site or along an unlike bond (basal instead of along c, or the reverse) wasn't strained, though it can lie close in energy and have slopes of the other sign.", "notes": ["In HSE06 a first series tipped the charge +1 into a form that is 0.03 eV lower even without strain, and all its values are for that form.", "At a biaxial strain of -2% in HSE06, the charge +1 may have changed its form, as an atom moved 0.37 Å and its energy is 92 meV lower than the stresses account for."], "host_crystal": {"space_group": "P6_3mc", "a_b_c_Å": {"HSE06": [3.249, 3.249, 5.221], "DD-r²SCAN": [3.226, 3.226, 5.176], "r²SCAN": [3.236, 3.236, 5.211]}, "volume_per_atom_Å3": {"HSE06": 11.94, "DD-r²SCAN": 11.66, "r²SCAN": 11.81}, "bulk_modulus_GPa": {"HSE06": 145, "DD-r²SCAN": 158, "r²SCAN": 150}, "elastic_constants_in_HSE06_GPa": {"C11": 213, "C12": 121, "C13": 105, "C33": 219, "C44": 43, "C66": 46}, "band_gap_eV": {"HSE06": 2.52, "DD-r²SCAN": 3.41, "r²SCAN": 1.26}, "gap_under_pressure_meV_per_GPa": {"HSE06": 16.1, "DD-r²SCAN": 15.4, "r²SCAN": 10.3}, "dipole_to_add_per_unit_charge_for_the_conduction_band_in_HSE06_eV": [1.6, 1.6, 3.6, 0.0, 0.0, 0.0]}, "states": [{"charge": 1, "net_spin_μB": 1, "structure_in_HSE06": {"point_group_within_0.04_Å": "1", "in_words": "One Ag has 3 O at 2.09 to 2.15 Å and 1 O at 2.45 Å, and lies 0.29 Å from a site of Zn, which in the perfect crystal has 4 neighbours at a mean 1.98 Å. One Al has 4 O at 1.76 to 1.80 Å, and lies on a site of Zn, which in the perfect crystal has 4 neighbours at a mean 1.98 Å. The largest moments, in μB, are 0.44 on Ag, 0.23 on O, 0.13 on O and 0.12 on O.", "nearest_atoms_Å": ["Al 1.76 -0.07 0.05", "Ag -1.76 0.07 -0.05", "O 0.39 -0.99 -0.56", "O 1.75 1.64 -0.50", "O 1.73 -0.05 1.85", "O 3.25 -0.90 -0.50", "O -3.35 -1.18 -0.59", "O -1.46 2.07 -0.59", "O -1.56 -0.03 2.08"]}, "Bader_charges_and_volumes_in_HSE06": "Ag +0.91 e and 16.9 Å³; Al +2.55 e and 3.6 Å³; the perfect host's O -1.31 e and 13.4 Å³; the perfect host's Zn +1.31 e and 10.4 Å³", "elastic_dipole_eV": {"HSE06": [5.3, 5.8, 0.1, 0.3, -0.5, 1.6], "DD-r²SCAN": [5.6, 6.2, 0.3, 0.2, -0.4, 1.7], "r²SCAN": [5.5, 6.1, 1.5, 0.3, -0.3, 1.6]}, "relaxation_volume_Å3": {"HSE06": 4.0, "DD-r²SCAN": 3.9, "r²SCAN": 4.6}, "relaxation_volume_with_the_Fermi_level_at_the_conduction_band_Å3": {"HSE06": 6.6, "DD-r²SCAN": 6.4, "r²SCAN": 6.2}, "slopes_of_the_formation_energy": {"meV_per_%_of_biaxial_strain": {"(0 0 1)": {"HSE06": -110, "DD-r²SCAN": -116, "r²SCAN": -100}}, "meV_per_%_of_strain_under_uniaxial_stress": {"[1 0 0]": {"HSE06": -27, "DD-r²SCAN": -27, "r²SCAN": -22}, "[1 1 0]": {"HSE06": -53, "DD-r²SCAN": -55, "r²SCAN": -49}, "[0 1 0]": {"HSE06": -13, "DD-r²SCAN": -13, "r²SCAN": -9}}}}, {"charge": 0, "net_spin_μB": 0, "structure_in_HSE06": {"point_group_within_0.1_Å": "1", "in_words": "One Ag has 4 O at 2.25 to 2.37 Å, and lies on a site of Zn, which in the perfect crystal has 4 neighbours at a mean 1.98 Å. One Al has 4 O at 1.75 to 1.80 Å, and lies on a site of Zn, which in the perfect crystal has 4 neighbours at a mean 1.98 Å. The host's other largest moves are O by 0.38 Å, O by 0.34 Å and O by 0.31 Å.", "nearest_atoms_Å": ["Al 1.68 0.01 -0.03", "Ag -1.68 -0.01 0.03", "O 0.38 -0.96 -0.68", "O 1.64 1.72 -0.59", "O 1.64 0.02 1.78", "O 3.17 -0.81 -0.58", "O -3.50 -1.05 -0.76", "O -1.62 2.15 -0.74", "O -1.61 0.03 2.31"]}, "Bader_charges_and_volumes_in_HSE06": "Ag +0.57 e and 18.9 Å³; Al +2.55 e and 3.6 Å³", "elastic_dipole_eV": {"HSE06": [4.5, 3.0, 3.1, 0.0, 0.1, 0.1], "DD-r²SCAN": [4.8, 3.2, 3.4, 0.0, 0.1, 0.1], "r²SCAN": [4.5, 2.9, 3.2, 0.1, 0.2, 0.1]}, "relaxation_volume_Å3": {"HSE06": 3.9, "DD-r²SCAN": 3.8, "r²SCAN": 3.8}, "slopes_of_the_formation_energy": {"meV_per_%_of_biaxial_strain": {"(0 0 1)": {"HSE06": -45, "DD-r²SCAN": -46, "r²SCAN": -42}}, "meV_per_%_of_strain_under_uniaxial_stress": {"[1 0 0]": {"HSE06": -24, "DD-r²SCAN": -24, "r²SCAN": -23}, "[1 1 0]": {"HSE06": -8, "DD-r²SCAN": -7, "r²SCAN": -7}, "[0 1 0]": {"HSE06": -6, "DD-r²SCAN": -6, "r²SCAN": -4}}}}], "levels": [{"transition": "(+1/0)", "above_the_valence_band_eV": {"HSE06": 0.77, "DD-r²SCAN": 1.15, "r²SCAN": 0.13}, "growth_of_its_distance_from_the_valence_band_meV_per_GPa": {"HSE06": -1, "DD-r²SCAN": -1, "r²SCAN": -5}, "growth_of_its_distance_from_the_conduction_band_meV_per_GPa": {"HSE06": 17, "DD-r²SCAN": 16, "r²SCAN": 15}}], "agreement_of_the_methods": "Each of the defect's volumes and slopes has 3 methods. Of the 11 that aren't close to zero, they agree on every sign, and their range is a median 12% of the largest size. They agree on the order of the charges' volumes.", "series_in_HSE06": {"hydrostatic_pressure": {"volume_change_%": [-1.5, 0.0, 1.5], "pressure_GPa": [2.25, 0.0, -2.1], "band_gap_eV": [2.559, 2.524, 2.489], "charge_+1": {"change_in_formation_energy_meV": [54, 0, -54], "the_same_at_the_conduction_band_meV": [89, 0, -89], "mean_distance_from_Ag_to_its_3_nearest_O_Å": [2.103, 2.111, 2.12], "mean_distance_from_Al_to_its_4_nearest_O_Å": [1.782, 1.788, 1.795]}, "charge_0": {"change_in_formation_energy_meV": [53, 0, -53], "mean_distance_from_Ag_to_its_4_nearest_O_Å": [2.285, 2.297, 2.31], "mean_distance_from_Al_to_its_4_nearest_O_Å": [1.78, 1.786, 1.793]}, "(+1/0)_above_the_valence_band_eV": [0.772, 0.773, 0.774]}, "biaxial_strain_on_(0 0 1)": {"strain_%": [-2.0, -1.0, 0.0, 1.0, 2.0], "stress_GPa": [-4.88, -2.39, 0.0, 2.27, 4.43], "volume_change_per_unit_strain": 1.04, "band_gap_eV": [2.508, 2.519, 2.524, 2.523, 2.516], "rise_of_the_valence_top_beyond_its_mean_slope_meV": [2, 1, 0, 1, 3], "charge_+1": {"change_in_formation_energy_meV": [77, 109, 0, -112, -228], "the_same_at_the_conduction_band_meV": [61, 104, 0, -113, -236], "mean_distance_from_Ag_to_its_3_nearest_O_Å": [2.101, 2.107, 2.111, 2.116, 2.124], "mean_distance_from_Al_to_its_4_nearest_O_Å": [1.78, 1.784, 1.788, 1.793, 1.797]}, "charge_0": {"change_in_formation_energy_meV": [74, 42, 0, -48, -102], "mean_distance_from_Ag_to_its_4_nearest_O_Å": [2.278, 2.287, 2.297, 2.309, 2.321], "mean_distance_from_Al_to_its_4_nearest_O_Å": [1.778, 1.782, 1.786, 1.791, 1.795]}, "(+1/0)_above_the_valence_band_eV": [0.77, 0.705, 0.773, 0.837, 0.898]}, "uniaxial_stress_along_[1 0 0]_unless_another_is_named": {"strain_%": [-1.0, 0.0, 1.0], "stress_GPa": [-1.33, 0.0, 1.3], "volume_change_per_unit_strain": 0.29, "band_gap_eV": [2.506, 2.524, 2.507], "rise_of_the_valence_top_beyond_its_mean_slope_meV": [17, 0, 16], "charge_+1": {"direction": ["[0 1 0]", null, "[1 1 0]"], "change_in_formation_energy_meV": [30, 0, -37], "the_same_at_the_conduction_band_meV": [12, 0, -54], "mean_distance_from_Ag_to_its_3_nearest_O_Å": [2.109, 2.111, 2.111], "mean_distance_from_Al_to_its_4_nearest_O_Å": [1.787, 1.788, 1.79]}, "charge_0": {"direction": ["[0 1 0]", null, "[1 0 0]"], "change_in_formation_energy_meV": [5, 0, -25], "mean_distance_from_Ag_to_its_4_nearest_O_Å": [2.295, 2.297, 2.301], "mean_distance_from_Al_to_its_4_nearest_O_Å": [1.785, 1.786, 1.787]}, "(+1/0)_above_the_valence_band_eV": [0.749, 0.773, 0.785]}}, "run_times": ["HSE06 relaxation and search for lower states of the perfect supercell, in the DFT code (300 atoms): 42 s on one H200.", "HSE06 relaxation and search for lower states, in the DFT code, 4 runs (300 atoms): 58 to 77 s each on one H100.", "HSE06 relaxations and searches for lower states under strain of the perfect supercell, in the DFT code, 5 runs (300 atoms): 83 to 149 s each on one H200.", "HSE06 relaxations and searches for lower states under strain, in the DFT code, 3 runs (300 atoms): 356 to 521 s each on one H100.", "DD-r²SCAN relaxation and search for lower states of the perfect supercell, in the DFT code (300 atoms): 66 s on one H200.", "DD-r²SCAN relaxation and search for lower states, in the DFT code, 2 runs (300 atoms): 94 to 105 s each on one H100.", "r²SCAN relaxation and search for lower states of the perfect supercell, in the DFT code (300 atoms): 86 s on 32 vCPUs (AMD EPYC).", "r²SCAN relaxation and search for lower states, in the DFT code, 2 runs (300 atoms): 221 to 379 s each on 32 vCPUs (AMD EPYC 9755)."]}